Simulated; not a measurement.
{"series": "Substitutional Nb at the 1/2⟨111⟩ screw dislocation in bcc elements", "what_changes": "the host", "about": "These values are gathered from the members' own records, and the series may have further members that aren't given here. A pair of members is compared in the methods that have both. The methods disagree on it if two put it in opposite orders, each by more than any stated margin, and it's otherwise too close to tell if one is within that margin. Signs are counted likewise. A percentage is null where the mean size is within the margin. Agreement between methods doesn't show that they're right.", "quantities": [{"quantity": "the binding energy at the best place found, in eV (positive for attraction)", "methods_and_checks": ["Plane-wave PAW DFT, on periodic arrays of dislocations 1 to 4 nm apart. PBEsol relaxed the structures, or RPBE those of Fe, Co and Ni, and the other methods are single points. This kind of calculation narrowly missed its check against measurements. r²SCAN gave 9 of 13 bindings within a factor of 1.5 (median error 18%), while H in Al, N in Fe, O in Ta and Ag in Al were 36 to 70% too weak. Differences between like cases had 13 of 16 signs right, but a median error of 53%, where 50% was allowed. That covers only the hosts Al, Fe, Ni, Cu, Ag, Ta and W."], "members": [{"member": "Mo", "note": "Its record lists doubts.", "PBEsol": 0.0, "r²SCAN": 0.03, "RPBE": 0.01}, {"member": "Ta", "note": "Its record lists doubts.", "PBEsol": 0.02, "r²SCAN": 0.02, "RPBE": 0.01}, {"member": "W", "note": "Its record lists doubts.", "PBEsol": 0.02, "r²SCAN": 0.03, "RPBE": 0.02}], "agreement": {"margin": 0.03, "all methods": {"on_each_member's_sign": {"agree": 0, "disagree": 0, "too_close_to_tell": 3}, "on_each_pair's_order": {"agree": 0, "disagree": 0, "too_close_to_tell": 3}}, "r²SCAN against PBEsol": {"on_each_member's_sign": {"agree": 0, "disagree": 0, "too_close_to_tell": 3}, "on_each_pair's_order": {"agree": 0, "disagree": 0, "too_close_to_tell": 3}, "mean_difference": 0.0133, "mean_absolute_difference_as_percent_of_the_mean_size": null, "mean_absolute_difference_in_changes_between_members_as_percent_of_their_mean_size": null}, "RPBE against PBEsol": {"on_each_member's_sign": {"agree": 0, "disagree": 0, "too_close_to_tell": 3}, "on_each_pair's_order": {"agree": 0, "disagree": 0, "too_close_to_tell": 3}, "mean_difference": 0.0, "mean_absolute_difference_as_percent_of_the_mean_size": null, "mean_absolute_difference_in_changes_between_members_as_percent_of_their_mean_size": null}}}]}